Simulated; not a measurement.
{"material": "Fd-3m Lu₂Ti₂O₇(110) on F-43m AlP(110)", "family": "junctions of semiconductors and insulators", "design": {"substrate": "AlP", "film": "Lu2Ti2O7", "fit": 1}, "method": "One abrupt interface between two stoichiometric slabs in vacuum, at 0 K, with the film strained to the substrate. Indices are on the axes of each space group's standard setting. Each crystal was relaxed beforehand in r²SCAN+rVV10 in VASP. The learned potential PET-MAD ranked its faces and endings, and with D3 chose the arrangement, and but for magnetic metals and some other magnets set the film's thinning and inner displacements and each slab's far face, which DFT holds as they are. r²SCAN+rVV10 in our DFT code (PAW, 480 eV, dipole correction) relaxed up to 6 Å on each side of the interface, and the same atoms of each slab alone, for up to three pairs of endings. The values are those of the pair with the highest work of separation less the cost of its two cuts, which is the potential's less what the bare slabs gain in DFT. Band edges are those of the unstrained bulk crystals in HSE06, plus any spin–orbit shift from r²SCAN in VASP, lined up by the atoms' potentials in each slab's middle, and followed to the interface along any field there.", "check_against_measurements": {"summary": "The valence offsets were compared with published measurements on 103 pairs, whatever face was measured, and the conduction offsets on 40, many of them derived from measured gaps. They were 0.91 and 0.93 eV off (root mean square). Half of the valence offsets were within 0.38 eV, but 19 missed by over 1 eV, and the worst by 3.9 eV. Sorted afterwards, those with a face that is said to be made neutral by a partly filled plane, or with a warning of a field, did no better than predicting no change, and those with a gap of over 6 eV were about 1.2 eV off. The work and the dipole are unchecked. About a fifth of the library was added after this comparison: most of its magnets, ordered alloys and semimetals, every crystal of over 24 atoms, and those with Pr, Nd or a noble gas.", "properties": {"valence offset": {"bar": "missed, with a mean error in a change of 0.92 eV, against a bar of 0.35 and 1.76 for predicting no change", "least_change_taken_as_resolved": "0.95 eV"}, "conduction offset": {"bar": "missed, with a mean error in a change of 0.70 eV, against a bar of 0.35 and 1.42 for predicting no change", "least_change_taken_as_resolved": "0.95 eV"}}}, "known_limit": "Where our DFT code holds a lanthanide's 4f shell in the core, it uses pslibrary's PAW files with an added f projector. That projector was set by agreement with VASP, so a repeat in VASP isn't wholly independent. Our DFT code often warns that a k-mesh, which is shifted off Γ, lacks the crystal's symmetry. For 107 bulk crystals with that warning, the HSE06 gaps were within 0.1 eV of VASP's. Its effect on the slabs is untested.", "warnings": ["The 4f electrons of Lu are held in the core, as for a trivalent atom, by pslibrary's PAW files with an added f projector that was set by agreement with VASP.", "Nothing tests how far the two crystals would react in time, or whether this interface could be grown. Other faces, endings or oxygen contents can give very different values."], "caution": "Some of these results are doubtful; see the notes after them.", "substrate": {"formula": "AlP", "space_group": "F-43m", "lattice_lengths_A": [5.464, 5.464, 5.464], "face": "(110)", "cells_in_the_ending": 1, "outer_planes_before_relaxing": "AlP, AlP at 1.9 Å", "on_the_relaxed_bare_face": "each element's outermost atom lies at a depth of 0.0 Å for P and 0.6 Å for Al", "hse06_gap_eV": 2.27, "r2scan_rvv10_gap_without_spin_orbit_coupling_eV": 1.86, "spin_orbit_coupling_included": false, "bare_ionisation_energy_eV": 6.29, "bare_electron_affinity_eV": 4.02}, "film": {"formula": "Lu2Ti2O7", "space_group": "Fd-3m", "lattice_lengths_A": [9.937, 9.937, 9.937], "face": "(110)", "cells_in_the_ending": 1, "outer_planes_before_relaxing": "LuTiO₂, O₂ at 0.6 Å, Lu₂Ti₂O₆ at 2.0 Å (the cut goes through a plane of Lu₂Ti₂O₄, and leaves it partly filled, with LuTiO₂)", "on_the_relaxed_bare_face": "each element's outermost atom lies at a depth of 0.0 Å for O, 0.2 Å for Lu and 0.3 Å for Ti", "note": "The lattice lengths are the unstrained crystal's, and the bare levels the strained film's.", "hse06_gap_eV": 4.27, "r2scan_rvv10_gap_without_spin_orbit_coupling_eV": 3.05, "spin_orbit_coupling_included": true, "bare_ionisation_energy_eV": 6.81, "bare_electron_affinity_eV": 2.54}, "fit": "1 cell of Lu₂Ti₂O₇(110) on 3 of AlP(110), with [1-10] along [1-1-2], in 63.3 Å² and 192 atoms; the film is strained by −4.8% and −4.8% in the plane and +4.2% along its normal", "values": {"valence_offset_eV": -0.99, "conduction_offset_eV": 1.01, "work_of_separation_J_per_m2": 0.62, "shortest_distance_across_A": 1.67, "interface_dipole_eV": -0.47, "alignment": "straddling (type I), with the lower conduction edge in AlP and the higher valence edge in AlP"}, "standard_errors": {}, "definitions": {"valence_offset_eV": "The film's valence edge less the substrate's.", "conduction_offset_eV": "The film's conduction edge less the substrate's.", "work_of_separation_J_per_m2": "The energy to part the interface into two relaxed slabs, with the film still strained.", "shortest_distance_across_A": "The shortest distance between an atom of the substrate and one of the film.", "interface_dipole_eV": "How far joining raises the film's levels against the substrate's, from where a common vacuum level puts them."}, "search": ["the learned potential PET-MAD, with D3's dispersion, relaxed 32 placings, and has a work of separation of 0.91 J/m² for this one", "AlP ends, before relaxing and in one cell of its face, in AlP, AlP at 1.9 Å", "Lu₂Ti₂O₇ ends, before relaxing and in one cell of its face, in LuTiO₂, O₂ at 0.6 Å, Lu₂Ti₂O₆ at 2.0 Å (the cut goes through a plane of Lu₂Ti₂O₄, and leaves it partly filled, with LuTiO₂)"], "other_endings": [], "bonding": "shortest distance across 1.67 Å (O–P, the film's atom first); contacts within 1.17 times their covalent radii and 0.7 Å of both atoms' shortest: O–P 1.6 per nm² at 1.67 Å, O–Al 3.2 per nm² at 1.78–1.80 Å, Lu–P 1.6 per nm² at 2.79 Å", "structure": {"cell_A": [[3.863, 5.464, 0.0], [-7.727, 5.464, 0.0], [0.0, 0.0, 56.0]], "symbols": "Al P Al P Al P Al P Al P Al P Al P Al P Al P Al P Al P Al P Al P Al P Al P Al P Al P Al P Al P Al P Al P Al P Al P Al P Al P Al P Al P Al P Al P Al P O O Lu Ti O O Lu Lu Ti Ti O O O O O O O O O O Lu Lu Ti Ti O O O O Lu Lu Ti Ti O O O O O O O O O O Lu Lu Ti Ti O O O O Lu Lu Ti Ti O O O O O O O O O O Lu Lu Ti Ti O O O O Lu Lu Ti Ti O O O O O O O O O O Lu Lu Ti Ti O O O O Lu Lu Ti Ti O O O O O O O O O O Lu Lu Ti Ti O O O O Lu Lu Ti Ti O O O O O O O O Lu Ti O O", "substrate_atoms": 60, "positions_from_the_learned_potential_A": [[-1.94, 7.79, 7.79], [-3.87, 6.69, 7.18], [-3.86, 5.47, 9.2], [-1.93, 9.56, 9.3], [-1.93, 8.18, 11.23], [-3.86, 6.81, 11.2], [-3.86, 5.46, 13.14], [-5.8, 4.1, 13.14], [-1.93, 8.2, 15.07], [-3.86, 6.83, 15.07], [-3.86, 5.46, 17.01], [-5.8, 4.1, 17.01], [-1.93, 8.2, 18.94], [-3.86, 6.83, 18.94], [-3.83, 5.45, 20.84], [-5.8, 4.12, 20.89], [-1.94, 8.15, 22.74], [-3.84, 6.8, 22.79], [-3.64, 5.43, 24.68], [-5.75, 4.14, 24.68], [-5.8, 7.79, 7.79], [-0.0, 1.22, 7.18], [-0.0, 0.0, 9.2], [1.93, 4.1, 9.3], [-5.79, 8.18, 11.23], [0.0, 1.34, 11.2], [0.0, 0.0, 13.14], [1.93, 4.1, 13.14], [1.93, 2.73, 15.07], [0.0, 1.37, 15.07], [0.0, 0.0, 17.01], [1.93, 4.1, 17.01], [1.93, 2.73, 18.94], [-0.0, 1.37, 18.94], [3.84, 5.48, 20.86], [1.93, 4.1, 20.83], [-5.77, 8.15, 22.68], [-0.02, 1.4, 22.81], [3.7, 5.42, 24.62], [1.9, 4.01, 24.56], [-1.94, 2.33, 7.79], [-0.0, 6.69, 7.18], [-0.0, 5.47, 9.2], [-1.93, 4.1, 9.3], [-1.93, 2.72, 11.23], [0.0, 6.81, 11.2], [-0.0, 5.46, 13.14], [-1.93, 4.1, 13.14], [-1.93, 2.73, 15.07], [0.0, 6.83, 15.07], [-0.0, 5.46, 17.01], [-1.93, 4.1, 17.01], [-1.93, 2.73, 18.94], [0.0, 6.83, 18.94], [-0.01, 5.46, 20.84], [-1.92, 4.08, 20.9], [-1.93, 2.8, 22.9], [0.01, 6.86, 22.8], [-0.1, 5.08, 24.27], [-1.92, 3.92, 24.98], [0.01, 3.77, 48.82], [1.76, 6.24, 48.82], [-2.07, 3.0, 48.62], [0.03, 5.61, 48.48], [-0.34, 7.67, 48.33], [-2.04, 5.27, 48.33], [2.65, 5.81, 46.7], [0.71, 3.07, 46.69], [-1.23, 8.49, 46.91], [-3.11, 5.84, 46.91], [-1.44, 2.55, 46.74], [2.64, 3.76, 46.73], [-2.87, 7.66, 47.06], [-4.55, 4.75, 47.28], [0.38, 5.36, 46.75], [-6.82, 6.35, 46.87], [-0.27, 7.73, 45.53], [-2.07, 9.33, 45.18], [-4.18, 6.35, 45.18], [-2.07, 5.17, 45.53], [-4.14, 8.55, 45.0], [-2.1, 3.01, 44.78], [-0.34, 5.87, 44.9], [-5.99, 5.76, 45.31], [-0.09, 4.04, 44.59], [1.45, 2.12, 44.64], [3.79, 5.43, 44.64], [1.46, 6.24, 44.58], [-3.32, 5.86, 43.05], [-1.32, 8.68, 43.04], [0.75, 3.03, 43.14], [2.7, 5.79, 43.14], [-3.27, 7.94, 43.08], [-3.15, 3.76, 43.1], [-0.95, 2.2, 43.09], [2.34, 3.98, 43.15], [-5.47, 5.4, 43.09], [-1.0, 6.33, 43.22], [1.48, 2.22, 41.57], [-0.11, 3.98, 41.57], [1.52, 6.3, 41.57], [3.71, 5.36, 41.57], [-2.22, 3.1, 41.28], [-4.15, 8.56, 41.28], [-6.08, 5.83, 41.27], [-0.29, 5.83, 41.28], [-2.04, 9.44, 40.98], [-0.46, 7.68, 40.99], [-2.09, 5.36, 40.98], [-4.28, 6.3, 40.99], [2.61, 5.83, 39.45], [0.68, 3.1, 39.45], [-1.25, 8.56, 39.44], [-3.18, 5.83, 39.44], [-1.31, 2.45, 39.45], [-5.05, 9.2, 39.45], [-2.87, 7.66, 39.44], [-3.49, 3.99, 39.45], [0.31, 5.39, 39.45], [-6.69, 6.27, 39.45], [-0.46, 7.69, 37.9], [-2.04, 9.44, 37.91], [-4.28, 6.3, 37.91], [-2.09, 5.36, 37.91], [-4.15, 8.56, 37.61], [-2.21, 3.1, 37.61], [-0.29, 5.83, 37.61], [-6.08, 5.83, 37.62], [-0.11, 3.98, 37.32], [1.47, 2.22, 37.33], [3.71, 5.36, 37.32], [1.52, 6.3, 37.33], [-3.18, 5.83, 35.78], [-1.25, 8.56, 35.78], [0.68, 3.1, 35.78], [2.61, 5.83, 35.78], [-3.24, 7.92, 35.79], [-3.12, 3.74, 35.78], [-0.94, 2.2, 35.78], [2.31, 3.99, 35.79], [-5.48, 5.39, 35.78], [-0.89, 6.27, 35.78], [1.48, 2.22, 34.24], [-0.11, 3.98, 34.25], [1.52, 6.3, 34.24], [3.71, 5.36, 34.25], [-2.22, 3.1, 33.95], [-4.15, 8.56, 33.95], [-6.08, 5.83, 33.95], [-0.29, 5.83, 33.95], [-2.04, 9.44, 33.66], [-0.46, 7.68, 33.67], [-2.09, 5.36, 33.66], [-4.28, 6.3, 33.66], [2.52, 5.85, 32.31], [0.64, 3.18, 32.23], [-1.21, 8.53, 32.16], [-3.14, 5.8, 32.16], [-1.32, 2.46, 32.14], [-5.06, 9.23, 32.08], [-2.88, 7.66, 32.09], [-3.47, 3.98, 32.08], [0.35, 5.4, 32.11], [-6.79, 6.29, 31.97], [-0.43, 7.61, 30.6], [-2.01, 9.47, 30.6], [-4.28, 6.22, 30.58], [-2.01, 5.4, 30.6], [-4.02, 8.47, 30.39], [-2.22, 3.11, 30.28], [-0.26, 5.81, 30.08], [-6.07, 5.83, 30.3], [-0.1, 3.88, 29.99], [-6.05, 7.7, 29.72], [-3.86, 10.62, 29.44], [1.66, 6.3, 29.95], [-3.08, 5.77, 28.55], [-1.19, 8.48, 28.56], [0.68, 3.06, 28.43], [2.65, 5.92, 28.39], [-3.32, 7.95, 28.45], [-3.11, 3.71, 28.49], [-0.9, 2.22, 28.05], [1.67, 4.48, 27.74], [-5.32, 5.27, 28.36], [-0.92, 6.28, 28.4], [-6.13, 7.49, 27.06], [3.84, 5.46, 26.48], [-4.29, 8.59, 26.65], [-5.83, 5.75, 26.72], [-1.97, 9.01, 26.28], [-3.97, 6.32, 26.21]], "relaxed_positions_A": [[-1.94, 7.79, 7.79], [-3.87, 6.69, 7.18], [-3.86, 5.47, 9.2], [-1.93, 9.56, 9.3], [-1.93, 8.18, 11.23], [-3.86, 6.81, 11.2], [-3.86, 5.46, 13.14], [-5.8, 4.1, 13.14], [-1.93, 8.2, 15.07], [-3.86, 6.83, 15.07], [-3.86, 5.46, 17.01], [-5.8, 4.1, 17.01], [-1.93, 8.2, 18.94], [-3.86, 6.83, 18.94], [-3.83, 5.45, 20.85], [-5.79, 4.11, 20.88], [-1.93, 8.15, 22.76], [-3.84, 6.79, 22.8], [-3.65, 5.42, 24.72], [-5.73, 4.14, 24.67], [-5.8, 7.79, 7.79], [-0.0, 1.22, 7.18], [-0.0, 0.0, 9.2], [1.93, 4.1, 9.3], [-5.79, 8.18, 11.23], [0.0, 1.34, 11.2], [0.0, 0.0, 13.14], [1.93, 4.1, 13.14], [1.93, 2.73, 15.07], [0.0, 1.37, 15.07], [0.0, 0.0, 17.01], [1.93, 4.1, 17.01], [1.93, 2.73, 18.94], [0.0, 1.37, 18.94], [3.85, 5.47, 20.88], [1.94, 4.1, 20.82], [-5.77, 8.17, 22.71], [-0.0, 1.4, 22.8], [3.74, 5.41, 24.64], [1.92, 4.01, 24.58], [-1.94, 2.33, 7.79], [-0.0, 6.69, 7.18], [-0.0, 5.47, 9.2], [-1.93, 4.1, 9.3], [-1.93, 2.72, 11.23], [0.0, 6.81, 11.2], [0.0, 5.46, 13.14], [-1.93, 4.1, 13.14], [-1.93, 2.73, 15.07], [0.0, 6.83, 15.07], [0.0, 5.46, 17.01], [-1.93, 4.1, 17.01], [-1.93, 2.73, 18.94], [0.0, 6.83, 18.94], [-0.0, 5.46, 20.86], [-1.92, 4.07, 20.9], [-1.92, 2.79, 22.92], [0.02, 6.84, 22.82], [-0.08, 5.07, 24.35], [-1.91, 3.9, 25.0], [-0.08, 3.85, 48.86], [1.67, 6.33, 48.86], [-2.16, 3.08, 48.66], [-0.06, 5.69, 48.52], [-0.43, 7.75, 48.37], [-2.13, 5.35, 48.38], [2.56, 5.89, 46.74], [0.62, 3.15, 46.73], [-1.32, 8.57, 46.95], [-3.2, 5.92, 46.95], [-1.53, 2.63, 46.78], [2.56, 3.84, 46.77], [-2.96, 7.74, 47.1], [-4.64, 4.83, 47.32], [0.3, 5.44, 46.8], [-6.9, 6.43, 46.91], [-0.36, 7.81, 45.57], [-2.16, 9.41, 45.22], [-4.27, 6.43, 45.22], [-2.16, 5.25, 45.57], [-4.22, 8.63, 45.04], [-2.19, 3.09, 44.82], [-0.43, 5.95, 44.94], [-6.07, 5.84, 45.35], [-0.18, 4.12, 44.63], [1.36, 2.2, 44.68], [3.7, 5.51, 44.68], [1.38, 6.32, 44.62], [-3.4, 5.94, 43.09], [-1.41, 8.76, 43.08], [0.66, 3.11, 43.18], [2.61, 5.87, 43.18], [-3.36, 8.02, 43.12], [-3.24, 3.84, 43.14], [-1.04, 2.28, 43.13], [2.25, 4.06, 43.19], [-5.56, 5.48, 43.13], [-1.09, 6.41, 43.26], [1.39, 2.3, 41.61], [-0.2, 4.06, 41.61], [1.43, 6.38, 41.61], [3.62, 5.44, 41.61], [-2.31, 3.18, 41.32], [-4.23, 8.64, 41.32], [-6.17, 5.91, 41.32], [-0.38, 5.91, 41.32], [-2.13, 9.52, 41.02], [-0.55, 7.76, 41.03], [-2.17, 5.44, 41.02], [-4.37, 6.38, 41.03], [2.52, 5.91, 39.49], [0.59, 3.18, 39.49], [-1.34, 8.64, 39.49], [-3.27, 5.91, 39.49], [-1.4, 2.53, 39.49], [-5.14, 9.28, 39.49], [-2.96, 7.74, 39.49], [-3.58, 4.07, 39.49], [0.23, 5.47, 39.49], [-6.77, 6.35, 39.49], [-0.55, 7.77, 37.94], [-2.13, 9.52, 37.95], [-4.37, 6.38, 37.95], [-2.17, 5.44, 37.95], [-4.24, 8.64, 37.66], [-2.3, 3.18, 37.65], [-0.37, 5.91, 37.65], [-6.17, 5.91, 37.66], [-0.2, 4.06, 37.36], [1.38, 2.3, 37.37], [3.62, 5.44, 37.36], [1.43, 6.38, 37.37], [-3.27, 5.91, 35.83], [-1.34, 8.64, 35.82], [0.59, 3.18, 35.82], [2.52, 5.91, 35.82], [-3.33, 8.0, 35.83], [-3.21, 3.82, 35.83], [-1.03, 2.28, 35.82], [2.22, 4.07, 35.83], [-5.57, 5.47, 35.83], [-0.98, 6.35, 35.82], [1.39, 2.3, 34.28], [-0.2, 4.06, 34.29], [1.43, 6.38, 34.29], [3.62, 5.44, 34.29], [-2.31, 3.18, 33.99], [-4.23, 8.64, 33.99], [-6.17, 5.91, 33.99], [-0.38, 5.91, 34.0], [-2.13, 9.52, 33.7], [-0.55, 7.76, 33.71], [-2.17, 5.44, 33.7], [-4.37, 6.38, 33.71], [2.44, 5.92, 32.35], [0.58, 3.24, 32.27], [-1.3, 8.78, 32.16], [-3.39, 5.83, 32.17], [-1.34, 2.51, 32.23], [-5.11, 9.29, 32.12], [-2.94, 7.72, 32.13], [-3.38, 3.94, 32.12], [0.29, 5.44, 32.16], [-6.92, 6.4, 32.04], [-0.42, 7.66, 30.6], [-2.04, 9.38, 30.46], [-4.2, 6.31, 30.45], [-2.05, 5.39, 30.61], [-4.03, 8.5, 30.43], [-2.25, 3.15, 30.38], [-0.35, 5.88, 30.21], [-6.0, 5.8, 30.51], [-0.11, 3.89, 30.07], [-6.05, 7.7, 29.8], [-3.85, 10.66, 29.57], [1.67, 6.33, 30.1], [-3.06, 5.79, 28.6], [-1.16, 8.47, 28.61], [0.69, 3.08, 28.58], [2.62, 5.93, 28.59], [-3.31, 7.97, 28.46], [-3.1, 3.73, 28.56], [-0.85, 2.19, 28.12], [1.79, 4.44, 27.84], [-5.31, 5.25, 28.35], [-0.93, 6.3, 28.44], [-6.1, 7.52, 27.11], [3.9, 5.45, 26.44], [-4.28, 8.63, 26.76], [-5.81, 5.81, 26.77], [-2.01, 8.94, 26.2], [-3.98, 6.34, 26.2]], "largest_force_eV_per_A": 0.193}, "notes_on_the_results": {"warnings": ["The slab of AlP carries a field, by which its levels are put 0.15 eV lower at the interface than in its middle. The values are less sure for that.", "In the slab of Lu₂Ti₂O₇, the elements' potentials have shifted from the bulk's by amounts that differ by 0.52 eV, and their mean places its edges.", "Lu₂Ti₂O₇'s bare levels, and so the dipole, are those of its partly filled plane, and may be far from a real surface's. So may the line-up, where the crystals hardly bond.", "The crystals have begun to react or mix, and the values include that. These atoms have lost at least half of their shortest bonds to their own crystal, and are bonded to the other: 1 O of Lu₂Ti₂O₇ (from Ti to Al).", "Alone, the slab of Lu₂Ti₂O₇ has rearranged, moving an atom of O by 1.4 Å. Its bare levels are that slab's, and the work is measured against it.", "Relaxation hadn't settled in the joined cell (0.19 eV/Å)."]}, "run_times": ["structure search with the learned potential PET-MAD and D3 (192 atoms): 749 s on 16 vCPUs (AMD EPYC).", "r²SCAN+rVV10 potentials and edges of a bulk crystal in our DFT code (2 atoms): 12 s on 16 vCPUs (AMD EPYC).", "HSE06 band edges of a bulk crystal in our DFT code (2 atoms): 4 s on 16 vCPUs (AMD EPYC).", "r²SCAN+rVV10 potentials and edges of a bulk crystal in our DFT code (22 atoms): 30 s on 16 vCPUs (AMD EPYC).", "HSE06 band edges of a bulk crystal in our DFT code (22 atoms): 35 s on 60 vCPUs (AMD EPYC).", "r²SCAN+rVV10 relaxation of a slab in our DFT code, 4 runs (132 to 192 atoms): 1,319 to 13,952 s each on 16 vCPUs (Intel Xeon).", "r²SCAN+rVV10 single point of a slab in our DFT code, 2 runs (132 to 192 atoms): 422 to 2,215 s each on 16 vCPUs (Intel Xeon).", "r²SCAN+rVV10 relaxation of a slab in our DFT code (60 atoms): 44 s on 16 vCPUs (Intel Xeon).", "r²SCAN+rVV10 single point of a slab in our DFT code (60 atoms): 20 s on 16 vCPUs (Intel Xeon)."]}